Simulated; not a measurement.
{"series": "Adsorption of the hydrides of C, N, O and F on fluorinated monoclinic ZrO₂(-111), with 18.0 F per nm²", "what_changes": "the element", "about": "These values are gathered from the members' own records, and the series may have further members that aren't given here. A pair of members is compared in the methods that have both. The methods disagree on it if two put it in opposite orders, each by more than any stated margin, and it's otherwise too close to tell if one is within that margin. Signs are counted likewise. A percentage is null where the mean size is within the margin. Agreement between methods doesn't show that they're right.", "quantities": [{"quantity": "adsorption energy, in eV", "methods_and_checks": ["Plane-wave PAW DFT, with one adsorbate in a periodic slab's cell. A learned potential proposed the poses, r²SCAN+rVV10 relaxed the best, and the other functionals took its lowest structure, which they relaxed again on metals and left as it was elsewhere, so another form may be lower in them. Each value is for the lowest structure found in which the adsorbate stays whole, counted from the clean slab and the free adsorbate, and is negative for binding. A member that reacted in every start, or in effect in its lowest structure, is missing. Reactions weren't searched for and no barrier was calculated, so a member with no remark on a lower product may be only metastable too. Members can also differ in their cell, as each one's coverage shows, and unlike surfaces in their slab's thickness and in how fully they're ended."], "members": [{"member": "CH4", "note": "0.8 per nm²; no bond to the surface; counted from a metastable form of the clean slab; its class is unchecked against measurements", "r²SCAN+rVV10": -0.19, "rev-vdW-DF2": -0.14, "RPBE-D3": -0.17, "HSE06-D3": -0.2, "ωB97M-V": -0.2}, {"member": "NH3", "note": "0.8 per nm²; N bonded to the surface's Zr at 2.39 Å, hydrogen-bonded, with 1 Zr–F bond of the slab opened; counted from a metastable form of the clean slab; its class is unchecked against measurements", "r²SCAN+rVV10": -1.35, "rev-vdW-DF2": -1.2, "RPBE-D3": -1.07, "HSE06-D3": -1.39, "ωB97M-V": -1.37}, {"member": "H2O", "note": "0.8 per nm²; O bonded to the surface's Zr at 2.31 Å, hydrogen-bonded, with 1 Zr–F bond of the slab opened; counted from a metastable form of the clean slab; its class is unchecked against measurements", "r²SCAN+rVV10": -1.11, "rev-vdW-DF2": -0.95, "RPBE-D3": -0.73, "HSE06-D3": -1.1, "ωB97M-V": -1.11}, {"member": "HF", "note": "0.8 per nm²; F bonded to the surface's Zr at 2.28 Å, hydrogen-bonded; counted from a metastable form of the clean slab; its class is unchecked against measurements", "r²SCAN+rVV10": -0.78, "rev-vdW-DF2": -0.6, "RPBE-D3": -0.3, "HSE06-D3": -0.65, "ωB97M-V": -0.72}], "agreement": {"margin": 0.05, "all methods": {"on_each_member's_sign": {"agree": 4, "disagree": 0}, "on_each_pair's_order": {"agree": 6, "disagree": 0}}, "rev-vdW-DF2 against r²SCAN+rVV10": {"on_each_member's_sign": {"agree": 4, "disagree": 0}, "on_each_pair's_order": {"agree": 6, "disagree": 0}, "mean_difference": 0.135, "mean_absolute_difference_as_percent_of_the_mean_size": 15.7, "mean_absolute_difference_in_changes_between_members_as_percent_of_their_mean_size": 10.5}, "RPBE-D3 against r²SCAN+rVV10": {"on_each_member's_sign": {"agree": 4, "disagree": 0}, "on_each_pair's_order": {"agree": 6, "disagree": 0}, "mean_difference": 0.29, "mean_absolute_difference_as_percent_of_the_mean_size": 33.8, "mean_absolute_difference_in_changes_between_members_as_percent_of_their_mean_size": 38.8}, "HSE06-D3 against r²SCAN+rVV10": {"on_each_member's_sign": {"agree": 4, "disagree": 0}, "on_each_pair's_order": {"agree": 6, "disagree": 0}, "mean_difference": 0.0225, "mean_absolute_difference_as_percent_of_the_mean_size": 5.5, "mean_absolute_difference_in_changes_between_members_as_percent_of_their_mean_size": 13.9}, "ωB97M-V against r²SCAN+rVV10": {"on_each_member's_sign": {"agree": 4, "disagree": 0}, "on_each_pair's_order": {"agree": 6, "disagree": 0}, "mean_difference": 0.0075, "mean_absolute_difference_as_percent_of_the_mean_size": 2.6, "mean_absolute_difference_in_changes_between_members_as_percent_of_their_mean_size": 6.6}}}]}